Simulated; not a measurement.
{"material": "P6₃/mcm Hf₅Al₃N(10-10) on Fd-3m ZnAl₂S₄(110)", "family": "metals on semiconductors and insulators", "design": {"substrate": "ZnAl2S4", "film": "Hf5Al3N", "fit": 1}, "method": "One abrupt interface between two stoichiometric slabs in vacuum, at 0 K, with the film strained to the substrate. Indices are on the axes of each space group's standard setting. Each crystal was relaxed beforehand in r²SCAN+rVV10 in VASP. The learned potential PET-MAD ranked its faces and endings, and with D3 chose the arrangement, and but for magnetic metals and some other magnets set the film's thinning and inner displacements and each slab's far face, which DFT holds as they are. r²SCAN+rVV10 in our DFT code (PAW, 480 eV, dipole correction) relaxed up to 6 Å on each side of the interface, and the same atoms of each slab alone, for up to three pairs of endings. The values are those of the pair with the highest work of separation less the cost of its two cuts, which is the potential's less what the bare slabs gain in DFT. Band edges are those of the unstrained bulk crystals in HSE06, plus any spin–orbit shift from r²SCAN in VASP, lined up by the atoms' potentials in each slab's middle, and followed to the interface along any field there.", "check_against_measurements": {"summary": "The barriers were compared with published measurements on 249 pairs, whatever face was measured and with a pair's two barriers related by its measured gap, and were 0.45 eV off for electrons and 0.53 for holes (root mean square), with the largest misses on wide gaps. Their differences between two substrates under one metal beat predicting none, though for electrons only narrowly without the gaps of over 5 eV, but those between two metals on one substrate didn't: they were 0.44 eV off against 0.38, though 70% of those measured at 0.2 eV or more had the right sign. The works were compared with those of 62 pairs, mostly from liquid drops on ceramics or glass and then raised by 28% (the median by which the solid metals' calculated surface energies exceed their liquids' measured surface tensions), and were 0.76 J/m² too high on average, most of all on nitrides, SiC and diamond, and their differences were worse than predicting none (1.04 against 0.54 J/m²). The dipole is unchecked. Where two metals' barriers were calculated to differ by 0.65 eV or more, the measured difference was typically a third of that, so a ranking of metals is the calculation's, and may not hold in real contacts. The 25 electron barriers that were calculated at 0.6 eV or less, with 1.5 eV or more for holes, were 0.5 eV too low on average. About a fifth of the library was added after this comparison: most of its magnets, ordered alloys and semimetals, every crystal of over 24 atoms, and those with Pr, Nd or a noble gas. Eleven electron barriers with those metals, seven of them Cr's, were then 0.77 eV off, or 0.43 without Cr on BN, which was 2.2 eV too low. Three more were stopped unfinished.", "properties": {"electron barrier": {"bar": "missed, with an error in a change of substrate of 0.63 eV, against a bar of 0.40 and 1.31 for predicting no change", "least_change_taken_as_resolved": "0.65 eV"}, "hole barrier": {"bar": "missed, with an error in a change of substrate of 0.80 eV, against a bar of 0.40 and 1.71 for predicting no change", "least_change_taken_as_resolved": "0.8 eV"}}, "failed": {"a barrier's change between two metals on one substrate": "an error of 0.44 eV, against a bar of 0.40 and 0.38 for predicting no change", "work of separation": "an error in a change of 1.04 J/m², against a bar of 0.45 and 0.54 for predicting no change"}}, "known_limit": "Against measurements of liquid metals on crystals with a gap, this method's works of separation did worse than predicting no change. They are those of ideal, clean faces, and can be many times the measured ones, above all on diamond, SiC and nitrides. Our DFT code often warns that a k-mesh, which is shifted off Γ, lacks the crystal's symmetry. For 107 bulk crystals with that warning, the HSE06 gaps were within 0.1 eV of VASP's. Its effect on the slabs is untested.", "warnings": ["Nothing tests how far the two crystals would react in time, or whether this interface could be grown. Other faces, endings or oxygen contents can give very different values."], "caution": "Some of these results are doubtful; see the notes after them.", "substrate": {"formula": "ZnAl2S4", "space_group": "Fd-3m", "lattice_lengths_A": [9.982, 9.982, 9.982], "face": "(110)", "cells_in_the_ending": 1, "outer_planes_before_relaxing": "AlS₂, Zn₂Al₂S₄ at 1.9 Å (the cut goes through a plane of Al₂S₄, and leaves it partly filled, with AlS₂)", "on_the_relaxed_bare_face": "each element's outermost atom lies at a depth of 0.0 Å for S, 0.8 Å for Al and 1.8 Å for Zn", "hse06_gap_eV": 3.41, "r2scan_rvv10_gap_without_spin_orbit_coupling_eV": 2.87, "spin_orbit_coupling_included": true, "bare_ionisation_energy_eV": 7.51, "bare_electron_affinity_eV": 4.1}, "film": {"formula": "Hf5Al3N", "space_group": "P6_3/mcm", "lattice_lengths_A": [8.031, 8.031, 5.629], "face": "(10-10)", "cells_in_the_ending": 1, "outer_planes_before_relaxing": "Al₂, Hf₂ at 0.5 Å, Hf₂ at 1.2 Å, Hf₂Al₂N₂ at 2.8 Å", "on_the_relaxed_bare_face": "each element's outermost atom lies at a depth of 0.0 Å for Al, 0.6 Å for Hf and 2.8 Å for N", "note": "The lattice lengths are the unstrained crystal's, and the bare levels the strained film's.", "bare_work_function_eV": 4.74}, "fit": "3 cells of Hf₅Al₃N(10-10) on 2 of ZnAl₂S₄(110), with [1-213] along [001], in 140.9 Å² and 276 atoms; the film is strained by +2.4% and +1.5% in the plane and −1.0% along its normal", "values": {"electron_barrier_eV": 0.97, "hole_barrier_eV": 2.44, "work_of_separation_J_per_m2": 1.66, "shortest_distance_across_A": 2.26, "interface_dipole_eV": -0.33}, "standard_errors": {}, "definitions": {"electron_barrier_eV": "The substrate's conduction edge less the Fermi level.", "hole_barrier_eV": "The Fermi level less the substrate's valence edge.", "work_of_separation_J_per_m2": "The energy to part the interface into two relaxed slabs, with the film still strained.", "shortest_distance_across_A": "The shortest distance between an atom of the substrate and one of the film.", "interface_dipole_eV": "How far joining raises the film's levels against the substrate's, from where a common vacuum level puts them."}, "search": ["the learned potential PET-MAD, with D3's dispersion, relaxed 32 placings, and has a work of separation of 1.84 J/m² for this one", "ZnAl₂S₄ ends, before relaxing and in one cell of its face, in AlS₂, Zn₂Al₂S₄ at 1.9 Å (the cut goes through a plane of Al₂S₄, and leaves it partly filled, with AlS₂)", "Hf₅Al₃N ends, before relaxing and in one cell of its face, in Al₂, Hf₂ at 0.5 Å, Hf₂ at 1.2 Å, Hf₂Al₂N₂ at 2.8 Å"], "other_endings": [], "bonding": "shortest distance across 2.26 Å (Al–S, the film's atom first); contacts within 1.17 times their covalent radii and 0.7 Å of both atoms' shortest: Al–S 2.1 per nm² at 2.26–2.59 Å, Hf–S 10.6 per nm² at 2.47–2.93 Å, Al–Zn 2.8 per nm² at 2.50–2.77 Å, Al–Al 2.1 per nm² at 2.58–2.77 Å, Hf–Zn 4.3 per nm² at 2.69–3.16 Å, Hf–Al 4.3 per nm² at 2.77–3.16 Å", "structure": {"cell_A": [[0.0, 9.982, 0.0], [-14.117, 0.0, 0.0], [0.0, 0.0, 48.0]], "symbols": "S Al S Zn Zn Al Al S S S S S S Al Al S S Zn Zn Al Al S S S S S S Al Al S S Zn Zn Al Al S S S S S S Al Al S S Zn Zn Al Al S S S S S S Al Al S S Zn Zn Al Al S S S S S S Al Al S S Zn Zn Al Al S S S S S Al S S Al S Zn Zn Al Al S S S S S S Al Al S S Zn Zn Al Al S S S S S S Al Al S S Zn Zn Al Al S S S S S S Al Al S S Zn Zn Al Al S S S S S S Al Al S S Zn Zn Al Al S S S S S S Al Al S S Zn Zn Al Al S S S S S Al S Al Al Hf Hf Hf Hf Hf Hf Al Al N N Hf Hf Hf Hf Al Al Al Al Hf Hf Hf Hf Hf Hf Al Al N N Hf Hf Hf Hf Al Al Al Al Hf Hf Hf Hf Hf Hf Al Al N N Hf Hf Hf Hf Al Al Al Al Hf Hf Hf Hf Hf Hf Al Al N N Hf Hf Hf Hf Al Al Al Al Hf Hf Hf Hf Hf Hf Al Al N N Hf Hf Hf Hf Al Al Al Al Hf Hf Hf Hf Hf Hf Al Al N N Hf Hf Hf Hf Al Al", "substrate_atoms": 168, "positions_from_the_learned_potential_A": [[-7.06, 0.9, 6.54], [-0.0, 8.89, 7.33], [-7.06, 6.54, 7.02], [-7.06, 2.34, 8.35], [-3.53, 9.71, 9.19], [-1.52, 6.06, 8.82], [-5.54, 6.06, 8.83], [-5.36, 8.53, 8.81], [-5.22, 3.85, 8.53], [-1.7, 8.53, 8.81], [-1.85, 3.85, 8.53], [-0.0, 6.34, 10.53], [-3.53, 6.12, 10.16], [-3.53, 3.75, 10.15], [-0.0, 8.76, 10.57], [-7.06, 1.15, 10.53], [-3.53, 1.41, 10.57], [-3.53, 7.4, 12.15], [-0.0, 4.83, 12.33], [-5.31, 1.3, 12.2], [-1.74, 1.3, 12.2], [-1.94, 3.66, 12.16], [-1.68, 8.84, 12.24], [-5.12, 3.66, 12.16], [-5.38, 8.83, 12.24], [-3.53, 1.34, 13.84], [-0.0, 1.16, 13.84], [-7.06, 8.73, 13.96], [-3.53, 3.74, 13.96], [-3.53, 6.15, 14.09], [-0.0, 6.33, 14.09], [-0.0, 2.5, 15.73], [-3.53, 0.0, 15.73], [-1.76, 6.24, 15.73], [-5.29, 6.24, 15.73], [-5.42, 8.64, 15.73], [-5.16, 3.84, 15.73], [-1.63, 8.64, 15.73], [-1.89, 3.84, 15.73], [-7.06, 6.33, 17.36], [-3.53, 6.15, 17.36], [-3.53, 3.74, 17.49], [-7.06, 8.73, 17.49], [-0.0, 1.16, 17.62], [-3.53, 1.34, 17.62], [-3.53, 7.49, 19.26], [-7.06, 4.99, 19.26], [-5.29, 1.25, 19.26], [-1.76, 1.25, 19.26], [-1.89, 3.65, 19.26], [-1.63, 8.83, 19.26], [-5.16, 3.65, 19.26], [-5.42, 8.83, 19.26], [-3.53, 1.34, 20.89], [-7.06, 1.16, 20.89], [-7.06, 8.73, 21.02], [-3.53, 3.74, 21.02], [-3.53, 6.15, 21.15], [-7.06, 6.33, 21.15], [-7.1, 2.54, 22.69], [-3.57, 0.03, 22.8], [-1.7, 6.24, 22.82], [-5.31, 6.24, 22.82], [-5.41, 8.63, 22.83], [-5.18, 3.83, 22.69], [-1.71, 8.66, 22.74], [-1.83, 3.83, 22.74], [-7.07, 6.33, 24.54], [-3.5, 6.21, 24.47], [-3.49, 3.77, 24.32], [-6.95, 8.68, 24.64], [-7.11, 1.16, 24.55], [-3.44, 1.4, 24.73], [-2.95, 8.08, 27.76], [-7.17, 5.02, 26.76], [-5.34, 1.53, 25.98], [-1.73, 1.23, 26.48], [-1.93, 3.75, 26.3], [-1.31, 8.93, 26.47], [-5.26, 3.95, 25.87], [-5.53, 9.3, 26.51], [-4.8, 2.18, 28.18], [-3.56, 5.38, 26.74], [-5.39, 6.84, 28.1], [-0.0, 0.9, 6.54], [-7.06, 8.89, 7.33], [-0.0, 6.54, 7.02], [-0.0, 2.34, 8.35], [-10.59, 9.71, 9.19], [-8.58, 6.06, 8.82], [-12.6, 6.06, 8.83], [-12.42, 8.53, 8.81], [-12.28, 3.85, 8.53], [-8.76, 8.53, 8.81], [-8.9, 3.85, 8.53], [-7.06, 6.34, 10.53], [-10.59, 6.12, 10.16], [-10.59, 3.75, 10.15], [-7.06, 8.76, 10.57], [-0.0, 1.15, 10.53], [-10.59, 1.41, 10.57], [-10.59, 7.4, 12.15], [-7.06, 4.83, 12.33], [-12.37, 1.3, 12.2], [-8.8, 1.3, 12.2], [-9.0, 3.66, 12.16], [-8.74, 8.84, 12.24], [-12.18, 3.66, 12.16], [-12.44, 8.83, 12.24], [-10.59, 1.34, 13.84], [-7.06, 1.16, 13.84], [0.0, 8.73, 13.96], [-10.59, 3.74, 13.96], [-10.59, 6.15, 14.09], [-7.06, 6.33, 14.09], [-7.06, 2.5, 15.73], [-10.59, 0.0, 15.73], [-8.82, 6.24, 15.73], [-12.35, 6.24, 15.73], [-12.48, 8.64, 15.73], [-12.22, 3.84, 15.73], [-8.69, 8.64, 15.73], [-8.95, 3.84, 15.73], [0.0, 6.33, 17.36], [-10.59, 6.15, 17.36], [-10.59, 3.74, 17.49], [0.0, 8.73, 17.49], [-7.06, 1.16, 17.62], [-10.59, 1.34, 17.62], [-10.59, 7.49, 19.26], [0.0, 4.99, 19.26], [-12.35, 1.25, 19.26], [-8.82, 1.25, 19.26], [-8.95, 3.65, 19.26], [-8.69, 8.83, 19.26], [-12.22, 3.65, 19.26], [-12.48, 8.83, 19.26], [-10.59, 1.34, 20.89], [0.0, 1.16, 20.89], [0.0, 8.73, 21.02], [-10.59, 3.74, 21.02], [-10.59, 6.15, 21.15], [0.0, 6.33, 21.15], [-14.08, 2.42, 22.82], [-10.57, 9.91, 22.7], [-8.81, 6.26, 22.79], [-12.42, 6.25, 22.82], [-12.51, 8.64, 22.84], [-12.27, 3.83, 22.76], [-8.67, 8.64, 22.84], [-8.97, 3.84, 22.74], [-14.12, 6.33, 24.49], [-10.6, 6.04, 24.39], [-10.65, 3.59, 24.43], [-0.18, 8.65, 24.46], [-0.01, 1.1, 24.75], [-10.85, 1.21, 24.58], [-10.4, 7.34, 26.15], [-0.06, 4.45, 27.66], [-13.06, 1.51, 26.79], [-9.06, 1.02, 25.86], [-8.85, 3.39, 26.02], [-8.64, 8.78, 26.35], [-12.16, 3.6, 26.37], [-12.17, 8.3, 27.21], [-10.14, 0.86, 28.02], [-10.18, 3.44, 27.82], [-9.65, 5.97, 28.06], [-0.68, 3.64, 41.46], [-0.2, 9.32, 41.46], [-9.83, 3.15, 40.84], [-12.19, 4.8, 40.84], [-12.84, 1.38, 40.09], [-2.12, 1.57, 40.09], [-0.53, 3.82, 38.61], [-0.31, 9.11, 38.61], [-3.47, 9.63, 38.57], [-11.49, 3.3, 38.57], [-12.19, 9.79, 38.57], [-0.42, 1.48, 38.57], [-2.11, 1.58, 37.01], [-12.85, 1.37, 37.01], [-0.42, 6.47, 36.3], [-2.77, 8.13, 36.29], [-0.2, 9.27, 35.8], [-0.64, 3.67, 35.8], [-3.0, 0.34, 34.5], [-11.97, 2.61, 34.5], [-12.19, 9.8, 33.99], [-0.42, 1.48, 34.0], [-1.07, 8.05, 33.3], [-13.9, 4.89, 33.3], [-2.89, 0.48, 31.72], [-12.09, 2.47, 31.76], [-1.2, 2.92, 31.6], [-13.82, 0.02, 31.66], [-0.44, 6.52, 31.78], [-2.76, 8.14, 31.75], [-13.96, 4.95, 30.29], [-1.11, 8.06, 30.26], [-12.18, 9.87, 29.29], [-0.52, 1.28, 29.25], [-12.39, 2.89, 29.1], [-3.22, 0.38, 28.96], [-5.39, 6.97, 41.46], [-4.9, 2.66, 41.46], [-0.42, 6.48, 40.84], [-2.78, 8.13, 40.84], [-3.43, 4.71, 40.09], [-6.83, 4.9, 40.09], [-5.24, 7.14, 38.61], [-5.02, 2.46, 38.61], [-8.18, 2.98, 38.57], [-2.08, 6.63, 38.57], [-2.78, 3.14, 38.57], [-5.13, 4.8, 38.57], [-6.82, 4.91, 37.01], [-3.44, 4.7, 37.01], [-5.13, 9.79, 36.3], [-7.48, 1.47, 36.29], [-4.91, 2.61, 35.8], [-5.35, 7.0, 35.8], [-7.7, 3.67, 34.5], [-2.55, 5.94, 34.5], [-2.77, 3.14, 33.99], [-5.13, 4.8, 34.0], [-5.78, 1.37, 33.29], [-4.48, 8.22, 33.29], [-7.55, 3.84, 31.71], [-2.68, 5.77, 31.71], [-5.79, 6.22, 31.69], [-4.25, 3.24, 31.64], [-5.16, 9.74, 31.79], [-7.5, 1.46, 31.74], [-4.44, 8.17, 30.22], [-5.78, 1.33, 30.3], [-2.55, 3.18, 28.94], [-5.08, 4.62, 29.34], [-2.39, 5.95, 28.97], [-7.66, 3.58, 28.98], [-10.09, 0.32, 41.46], [-9.61, 5.99, 41.46], [-5.12, 9.81, 40.84], [-7.49, 1.47, 40.84], [-8.14, 8.04, 40.09], [-11.54, 8.23, 40.09], [-9.94, 0.49, 38.61], [-9.72, 5.78, 38.61], [-12.88, 6.3, 38.57], [-6.78, 9.95, 38.57], [-7.48, 6.47, 38.57], [-9.83, 8.13, 38.57], [-11.52, 8.24, 37.01], [-8.14, 8.03, 37.01], [-9.83, 3.14, 36.3], [-12.19, 4.8, 36.29], [-9.61, 5.94, 35.8], [-10.06, 0.34, 35.8], [-12.41, 7.0, 34.5], [-7.26, 9.27, 34.5], [-7.48, 6.47, 33.99], [-9.83, 8.13, 34.0], [-10.49, 4.75, 33.28], [-9.17, 1.56, 33.28], [-12.31, 7.19, 31.67], [-7.4, 9.08, 31.53], [-10.52, 9.58, 31.61], [-9.23, 6.8, 31.63], [-9.85, 3.18, 31.76], [-12.21, 4.84, 31.81], [-9.22, 1.69, 30.22], [-10.53, 4.75, 30.24], [-7.5, 6.39, 29.46], [-9.73, 8.35, 29.04], [-6.83, 9.13, 28.6], [-12.64, 6.86, 28.9]], "relaxed_positions_A": [[-7.06, 0.9, 6.54], [-0.0, 8.89, 7.33], [-7.06, 6.54, 7.02], [-7.06, 2.34, 8.35], [-3.53, 9.71, 9.19], [-1.52, 6.06, 8.82], [-5.54, 6.06, 8.83], [-5.36, 8.53, 8.81], [-5.22, 3.85, 8.53], [-1.7, 8.53, 8.81], [-1.85, 3.85, 8.53], [-0.0, 6.34, 10.53], [-3.53, 6.12, 10.16], [-3.53, 3.75, 10.15], [-0.0, 8.76, 10.57], [-7.06, 1.15, 10.53], [-3.53, 1.41, 10.57], [-3.53, 7.4, 12.15], [-0.0, 4.83, 12.33], [-5.31, 1.3, 12.2], [-1.74, 1.3, 12.2], [-1.94, 3.66, 12.16], [-1.68, 8.84, 12.24], [-5.12, 3.66, 12.16], [-5.38, 8.83, 12.24], [-3.53, 1.34, 13.84], [0.0, 1.16, 13.84], [-7.06, 8.73, 13.96], [-3.53, 3.74, 13.96], [-3.53, 6.15, 14.09], [0.0, 6.33, 14.09], [0.0, 2.5, 15.73], [-3.53, 0.0, 15.73], [-1.76, 6.24, 15.73], [-5.29, 6.24, 15.73], [-5.42, 8.64, 15.73], [-5.16, 3.84, 15.73], [-1.63, 8.64, 15.73], [-1.89, 3.84, 15.73], [-7.06, 6.33, 17.36], [-3.53, 6.15, 17.36], [-3.53, 3.74, 17.49], [-7.06, 8.73, 17.49], [0.0, 1.16, 17.62], [-3.53, 1.34, 17.62], [-3.53, 7.49, 19.26], [-7.06, 4.99, 19.26], [-5.29, 1.25, 19.26], [-1.76, 1.25, 19.26], [-1.89, 3.65, 19.26], [-1.63, 8.83, 19.26], [-5.16, 3.65, 19.26], [-5.42, 8.83, 19.26], [-3.53, 1.34, 20.89], [-7.06, 1.16, 20.89], [-7.06, 8.73, 21.02], [-3.53, 3.74, 21.02], [-3.53, 6.15, 21.15], [-7.06, 6.33, 21.15], [-7.1, 2.53, 22.71], [-3.58, 0.03, 22.81], [-1.71, 6.24, 22.84], [-5.3, 6.23, 22.83], [-5.42, 8.64, 22.84], [-5.18, 3.82, 22.67], [-1.71, 8.67, 22.73], [-1.84, 3.83, 22.75], [-7.07, 6.35, 24.55], [-3.52, 6.2, 24.46], [-3.51, 3.76, 24.35], [-6.95, 8.7, 24.68], [-7.11, 1.16, 24.58], [-3.47, 1.38, 24.74], [-2.95, 7.98, 27.73], [-7.16, 5.06, 26.75], [-5.35, 1.55, 26.05], [-1.72, 1.26, 26.47], [-1.97, 3.73, 26.32], [-1.35, 8.95, 26.46], [-5.29, 3.94, 25.85], [-5.56, 9.32, 26.59], [-4.85, 2.25, 28.23], [-3.63, 5.41, 26.79], [-5.36, 6.73, 28.07], [-0.0, 0.9, 6.54], [-7.06, 8.89, 7.33], [-0.0, 6.54, 7.02], [-0.0, 2.34, 8.35], [-10.59, 9.71, 9.19], [-8.58, 6.06, 8.82], [-12.6, 6.06, 8.83], [-12.42, 8.53, 8.81], [-12.28, 3.85, 8.53], [-8.76, 8.53, 8.81], [-8.9, 3.85, 8.53], [-7.06, 6.34, 10.53], [-10.59, 6.12, 10.16], [-10.59, 3.75, 10.15], [-7.06, 8.76, 10.57], [-0.0, 1.15, 10.53], [-10.59, 1.41, 10.57], [-10.59, 7.4, 12.15], [-7.06, 4.83, 12.33], [-12.37, 1.3, 12.2], [-8.8, 1.3, 12.2], [-9.0, 3.66, 12.16], [-8.74, 8.84, 12.24], [-12.18, 3.66, 12.16], [-12.44, 8.83, 12.24], [-10.59, 1.34, 13.84], [-7.06, 1.16, 13.84], [0.0, 8.73, 13.96], [-10.59, 3.74, 13.96], [-10.59, 6.15, 14.09], [-7.06, 6.33, 14.09], [-7.06, 2.5, 15.73], [-10.59, 0.0, 15.73], [-8.82, 6.24, 15.73], [-12.35, 6.24, 15.73], [-12.48, 8.64, 15.73], [-12.22, 3.84, 15.73], [-8.69, 8.64, 15.73], [-8.95, 3.84, 15.73], [0.0, 6.33, 17.36], [-10.59, 6.15, 17.36], [-10.59, 3.74, 17.49], [0.0, 8.73, 17.49], [-7.06, 1.16, 17.62], [-10.59, 1.34, 17.62], [-10.59, 7.49, 19.26], [0.0, 4.99, 19.26], [-12.35, 1.25, 19.26], [-8.82, 1.25, 19.26], [-8.95, 3.65, 19.26], [-8.69, 8.83, 19.26], [-12.22, 3.65, 19.26], [-12.48, 8.83, 19.26], [-10.59, 1.34, 20.89], [0.0, 1.16, 20.89], [0.0, 8.73, 21.02], [-10.59, 3.74, 21.02], [-10.59, 6.15, 21.15], [0.0, 6.33, 21.15], [-14.08, 2.43, 22.83], [-10.57, 9.92, 22.71], [-8.81, 6.27, 22.8], [-12.43, 6.25, 22.83], [-12.51, 8.64, 22.84], [-12.26, 3.83, 22.76], [-8.67, 8.64, 22.82], [-8.96, 3.85, 22.75], [-14.12, 6.34, 24.5], [-10.61, 6.04, 24.39], [-10.65, 3.58, 24.45], [-0.2, 8.66, 24.47], [0.0, 1.1, 24.73], [-10.82, 1.24, 24.57], [-10.44, 7.33, 26.17], [-0.12, 4.44, 27.7], [-13.14, 1.55, 26.82], [-9.06, 1.04, 25.88], [-8.85, 3.41, 26.05], [-8.69, 8.79, 26.31], [-12.18, 3.62, 26.4], [-12.17, 8.31, 27.27], [-10.16, 0.94, 28.01], [-10.17, 3.45, 27.84], [-9.64, 5.96, 28.03], [-0.66, 3.64, 41.5], [-0.18, 9.31, 41.5], [-9.81, 3.14, 40.87], [-12.18, 4.79, 40.88], [-12.83, 1.38, 40.13], [-2.11, 1.56, 40.13], [-0.51, 3.81, 38.65], [-0.3, 9.1, 38.65], [-3.45, 9.62, 38.6], [-11.47, 3.29, 38.6], [-12.17, 9.79, 38.61], [-0.4, 1.47, 38.61], [-2.09, 1.57, 37.05], [-12.83, 1.36, 37.05], [-0.4, 6.46, 36.33], [-2.76, 8.12, 36.33], [-0.18, 9.26, 35.83], [-0.63, 3.66, 35.83], [-2.98, 0.33, 34.53], [-11.95, 2.61, 34.53], [-12.17, 9.79, 34.03], [-0.4, 1.47, 34.04], [-1.05, 8.04, 33.33], [-13.89, 4.89, 33.33], [-2.88, 0.45, 31.73], [-12.07, 2.48, 31.78], [-1.17, 2.89, 31.65], [-13.82, 0.04, 31.69], [-0.42, 6.51, 31.81], [-2.76, 8.13, 31.74], [-13.97, 4.95, 30.33], [-1.09, 8.06, 30.29], [-12.15, 9.89, 29.34], [-0.53, 1.29, 29.24], [-12.41, 2.91, 29.12], [-3.24, 0.37, 28.95], [-5.37, 6.96, 41.5], [-4.88, 2.66, 41.5], [-0.4, 6.47, 40.87], [-2.77, 8.12, 40.88], [-3.41, 4.7, 40.13], [-6.81, 4.89, 40.13], [-5.22, 7.14, 38.65], [-5.0, 2.45, 38.65], [-8.16, 2.97, 38.6], [-2.06, 6.62, 38.6], [-2.76, 3.13, 38.61], [-5.11, 4.8, 38.61], [-6.8, 4.9, 37.05], [-3.42, 4.69, 37.05], [-5.11, 9.79, 36.33], [-7.46, 1.47, 36.33], [-4.89, 2.61, 35.83], [-5.33, 6.99, 35.83], [-7.68, 3.66, 34.53], [-2.54, 5.93, 34.53], [-2.76, 3.13, 34.03], [-5.11, 4.8, 34.04], [-5.78, 1.36, 33.34], [-4.46, 8.21, 33.31], [-7.55, 3.82, 31.74], [-2.7, 5.77, 31.73], [-5.83, 6.26, 31.73], [-4.21, 3.21, 31.7], [-5.13, 9.72, 31.8], [-7.49, 1.46, 31.76], [-4.43, 8.12, 30.22], [-5.76, 1.31, 30.33], [-2.58, 3.15, 29.03], [-5.05, 4.66, 29.5], [-2.34, 5.9, 28.97], [-7.56, 3.52, 28.99], [-10.07, 0.31, 41.5], [-9.59, 5.98, 41.5], [-5.11, 9.8, 40.87], [-7.47, 1.46, 40.88], [-8.12, 8.03, 40.13], [-11.52, 8.22, 40.13], [-9.93, 0.48, 38.65], [-9.71, 5.78, 38.65], [-12.86, 6.3, 38.6], [-6.77, 9.95, 38.6], [-7.46, 6.46, 38.61], [-9.82, 8.12, 38.61], [-11.5, 8.23, 37.05], [-8.12, 8.02, 37.05], [-9.82, 3.13, 36.33], [-12.17, 4.79, 36.33], [-9.59, 5.93, 35.83], [-10.04, 0.33, 35.83], [-12.39, 6.99, 34.53], [-7.24, 9.26, 34.53], [-7.46, 6.46, 34.03], [-9.81, 8.12, 34.04], [-10.46, 4.74, 33.32], [-9.17, 1.55, 33.31], [-12.29, 7.17, 31.7], [-7.36, 9.08, 31.6], [-10.47, 9.54, 31.64], [-9.19, 6.82, 31.66], [-9.82, 3.19, 31.74], [-12.2, 4.84, 31.83], [-9.21, 1.67, 30.24], [-10.54, 4.78, 30.25], [-7.5, 6.36, 29.44], [-9.7, 8.33, 29.02], [-6.84, 9.14, 28.69], [-12.6, 6.83, 28.92]], "largest_force_eV_per_A": 0.05}, "notes_on_the_results": {"warnings": ["ZnAl₂S₄'s bare levels, and so the dipole, are those of its partly filled plane, and may be far from a real surface's. So may the line-up, where the crystals hardly bond.", "The joined cell has rearranged, moving an atom of Al in ZnAl₂S₄ by 2.1 Å, and another search could end elsewhere.", "The crystals have begun to react or mix, and the values include that. These atoms have lost at least half of their shortest bonds to their own crystal, and are bonded to the other: 1 Zn of ZnAl₂S₄ (from S to Al), 1 S of ZnAl₂S₄ (from Al to Hf), 1 Al of ZnAl₂S₄ (from S to Al) and 1 S of ZnAl₂S₄ (from Al to Al)."]}, "run_times": ["structure search with the learned potential PET-MAD and D3 (276 atoms): 1,035 s on 16 vCPUs (AMD EPYC).", "r²SCAN+rVV10 potentials and edges of a bulk crystal in our DFT code (14 atoms): 11 s on 16 vCPUs (Intel Xeon).", "HSE06 band edges of a bulk crystal in our DFT code (14 atoms): 12 s on 16 vCPUs (AMD EPYC).", "r²SCAN+rVV10 relaxation of a slab in our DFT code, 3 runs (108 to 276 atoms): 152 to 1,617 s each on 16 vCPUs (AMD EPYC, Intel Xeon).", "r²SCAN+rVV10 single point of a slab in our DFT code (276 atoms): 523 s on 60 vCPUs (Intel Xeon).", "r²SCAN+rVV10 single point of a slab in our DFT code, 2 runs (108 to 168 atoms): 152 to 502 s each on 16 vCPUs (AMD EPYC, Intel Xeon)."]}